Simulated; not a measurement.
{"formula": "La2Au5Al8Si2", "space_group": "Cmmm", "property": "Bader charges", "method": {"name": "r²SCAN, with Bader's analysis of the density", "program": "our DFT code", "known_error": "In our tests on over 100 crystals, our DFT code's and VASP's mean charges of an element differed by 0.01 e in the median, and by about 0.3 e at most, in perchlorates, where our DFT code's match a calculation with all the electrons."}, "notes": ["Sites are numbered by element in the order of the structure's list, and are given only where an element's atoms differ by 0.05 e or more.", "A Bader charge is not an oxidation state: in a salt it's usually smaller, and in an alloy it also counts how the atoms share the space.", "Our own script averages the atoms' charges, and gives any maximum of the density on a bond between two like atoms of a non-metal or metalloid to those atoms.", "Electrons between the atoms, as in an electride, count as an atom's unless the density has a maximum there.", "The values leave out spin–orbit coupling."], "structure": {"cell": {"a": 4.279, "b": 35.944, "c": 4.311}, "sites": [["La", "4i", 0, 0.2004, 0], ["Au", "2c", 0.5, 0, 0.5], ["Au", "4i", 0, 0.0824, 0], ["Au", "4j", 0, 0.3357, 0.5], ["Al", "4i", 0, 0.3763, 0], ["Al", "4i", 0, 0.4587, 0], ["Al", "4j", 0, 0.0418, 0.5], ["Al", "4j", 0, 0.1236, 0.5], ["Si", "4j", 0, 0.2665, 0.5]], "relaxed_in": "r²SCAN", "starting_structure": "a guess, made by putting other elements into another crystal's structure, and relaxing or resizing it with learned potentials"}, "values": {"mean_charges_e": {"La": 1.54, "Au": -3.26, "Al": 1.8, "Si": -0.59}, "charges_of_unlike_sites_e": {"Au1": -3.68, "Au2": -3.69, "Au3": -2.62, "Al1": 1.75, "Al2": 1.85, "Al3": 1.85, "Al4": 1.75}, "mean_basin_volumes_Å3": {"La": 21.9, "Au": 35.9, "Al": 8.2, "Si": 21.3}}, "ground_state": {"method": "r²SCAN", "program": "our DFT code", "energy_above_hull_meV_per_atom": 1, "magnetic_order": "none"}, "run_times": {"this_property": ["Our DFT code, r²SCAN single point with Bader charges (17 atoms, 480 k-points): 25 s on 16 vCPUs (AMD EPYC)."]}}